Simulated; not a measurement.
{"subject": "Segregation of Sc to the Σ5 (310)[001] symmetric tilt boundary of Cu (fcc)", "series": ["Guests at the Σ5 (310)[001] symmetric tilt boundary of Cu (fcc), in which the guest changes", "Sc at the grain boundaries of Cu (fcc), in which the boundary changes", "Sc at the Σ5 (310)[001] symmetric tilt boundary of fcc metals, in which the host changes"], "method": "Plane-wave PAW r²SCAN, at a cutoff of 450 eV, with no spin–orbit coupling, zero-point energy or entropy. The periodic cell has 160 sites and one guest for every 0.81 nm² of the boundary, 9.1 Å from its images. Its size is fixed, and its second boundary, whose atoms are held, is 11.6 Å away. The learned potential PET-MAD proposed forms at the boundary from 22 starts. r²SCAN relaxed 7 of those forms, mostly the likeliest to be lowest. The perfect crystal, in a cell of 108 sites, was searched likewise. The starts had the guest both on sites and in holes, and an atom that it replaces goes to the perfect crystal. A guest beside a vacancy wasn't tried, and a large one may lie lower there. Relaxations ran to 0.015 eV/Å, looser than the program's default, on 4 k-points with a Gaussian smearing of 0.25 eV. Each energy is a single point on 32 k-points, at a smearing of 0.15 eV, with a search for lower electronic states, extrapolated to no smearing. In those the program solves a few k-points and interpolates to the rest, which isn't its default, and the search's trials take a coarser mesh. The other cells' meshes are about as dense. The other methods are such single points on r²SCAN's lowest structures, scaled to their own volume of Cu: PBEsol (360 eV, lengths × 0.9964) and RPBE (360 eV, lengths × 1.0269). Neighbours are an element's atoms up to 1.25 times as far as its nearest. A segregation energy is a form's energy less that of the guest's lowest form in the perfect crystal, so a negative one means that the boundary binds it. Whether the guest would dissolve or precipitate isn't tested.", "known_errors": "In our tests on 14 cases in metals, twice the area moved the lowest segregation energy by 0.04 eV on average (6% of the mean size, and at most 0.20 eV), and the change in the work of separation by 0.05 eV on average (5% of the mean size, and at most 0.39 eV). Harder searches on other potentials found a form over 0.05 eV lower, in the bulk or at the boundary, in none of 40 random cases, and on the faces in 1 of 40.", "lab_check": "This sort missed its lab check, of segregation energies in metals. Differences between guests' enthalpies in one metal were off by 0.43 eV, or 139% of their measured size. The median of three of our higher-energy boundaries stood for a polycrystal. Ours is the lowest site's energy at 0 K, while a measurement is made hot, and averages over many sites.", "clean_boundary": {"method": "r²SCAN", "crystal": "fcc", "sigma": 5, "disorientation_deg": 36.87, "energy_J_m2": 0.972, "excess_volume_A": 0.33, "work_of_separation_J_m2": 2.82, "roomiest_hole_radius_A": 2.03, "roomiest_hole_radius_in_the_bulk_A": 1.79, "repeat_in_coincidence_cells": 1, "found_by": "A search of 1,189 trials on interatomic potentials, ranked by the learned PET-MAD, varied the grains' slide, the boundary's number of atoms and its repeat, at the crystal's composition. r²SCAN relaxed the lowest candidates, and this is the lowest of those that ended soundly, or the simplest that ties with it."}, "in_the_perfect_crystal": [{"form": "in place of Cu", "r²SCAN": {"site_without_the_guest": {"neighbours": "12 Cu at a mean 2.53 Å", "Voronoi_volume_A3": 11.4}, "guest_to_neighbours_A": {"Cu": [2.61, 2.61, 2.61, 2.61, 2.61, 2.61, 2.62, 2.62, 2.62, 2.62, 2.62, 2.62]}, "guest_Voronoi_volume_A3": 12.6, "largest_move_of_the_host_A": 0.09, "guest_Bader_charge_e": 1.51}}], "at_the_boundary": [{"form": "in place of Cu, on the plane (the roomiest site)", "such_places_per_nm2": 4.95, "r²SCAN": {"site_without_the_guest": {"neighbours": "14 Cu at a mean 2.75 Å", "Voronoi_volume_A3": 14.1}, "guest_to_neighbours_A": {"Cu": [2.72, 2.72, 2.73, 2.73, 2.73, 2.73, 2.86, 2.86, 2.86, 2.86, 2.89, 2.89, 2.9, 2.9]}, "guest_Voronoi_volume_A3": 15.3, "largest_move_of_the_host_A": 0.13, "guest_Bader_charge_e": 1.63, "segregation_energy_eV": -1.44}}, {"form": "on a site of Cu, whose atom it has pushed into a hole, on the plane", "such_places_per_nm2": 4.95, "r²SCAN": {"site_without_the_guest": {"neighbours": "14 Cu at a mean 2.75 Å", "Voronoi_volume_A3": 14.1}, "guest_to_neighbours_A": {"Cu": [2.67, 2.67, 2.67, 2.71, 2.72, 2.73, 2.85, 2.86, 2.87, 2.87, 2.88, 2.89, 2.94, 2.95]}, "guest_Voronoi_volume_A3": 15.1, "largest_move_of_the_host_but_for_the_pushed_atom_A": 0.39, "guest_Bader_charge_e": 1.62, "segregation_energy_eV": -0.98}}, {"form": "in place of Cu, 1.6 Å from the plane", "such_places_per_nm2": 9.89, "r²SCAN": {"site_without_the_guest": {"neighbours": "11 Cu at a mean 2.54 Å", "Voronoi_volume_A3": 12.2}, "guest_off_that_site_A": 0.44, "guest_to_neighbours_A": {"Cu": [2.56, 2.57, 2.63, 2.63, 2.68, 2.78, 2.79, 2.79, 2.8, 2.82, 2.93, 2.99, 3.09, 3.11]}, "guest_Voronoi_volume_A3": 14.4, "largest_move_of_the_host_A": 0.4, "guest_Bader_charge_e": 1.6, "segregation_energy_eV": -0.57}}, {"form": "in place of Cu, 2.1 Å from the plane", "such_places_per_nm2": 9.89, "r²SCAN": {"site_without_the_guest": {"neighbours": "12 Cu at a mean 2.56 Å", "Voronoi_volume_A3": 11.8}, "guest_to_neighbours_A": {"Cu": [2.51, 2.56, 2.63, 2.63, 2.66, 2.67, 2.68, 2.68, 2.72, 2.74, 2.87, 2.87]}, "guest_Voronoi_volume_A3": 13.7, "largest_move_of_the_host_A": 0.24, "guest_Bader_charge_e": 1.55, "segregation_energy_eV": -0.31}}, {"form": "in place of Cu, 2.7 Å from the plane", "such_places_per_nm2": 9.89, "r²SCAN": {"site_without_the_guest": {"neighbours": "12 Cu at a mean 2.55 Å", "Voronoi_volume_A3": 11.6}, "guest_to_neighbours_A": {"Cu": [2.54, 2.54, 2.58, 2.58, 2.62, 2.64, 2.67, 2.68, 2.68, 2.68, 2.74, 2.89]}, "guest_Voronoi_volume_A3": 13.2, "largest_move_of_the_host_A": 0.22, "guest_Bader_charge_e": 1.52, "segregation_energy_eV": -0.2}}, {"form": "in place of Cu, on the plane (the tightest site)", "such_places_per_nm2": 4.95, "r²SCAN": {"site_without_the_guest": {"neighbours": "10 Cu at a mean 2.47 Å", "Voronoi_volume_A3": 11.4}, "guest_to_neighbours_A": {"Cu": [2.52, 2.54, 2.6, 2.61, 2.61, 2.62, 2.69, 2.69, 2.79, 2.79]}, "guest_Voronoi_volume_A3": 14.0, "largest_move_of_the_host_A": 0.34, "guest_Bader_charge_e": 1.52, "segregation_energy_eV": 0.16}}], "lowest_form": {"segregation_energy_eV": {"r²SCAN": -1.44, "PBEsol": -1.42, "RPBE": -1.22}, "agreement": "The methods agree on the sign. In r²SCAN, PBEsol and RPBE the boundary binds the guest. They span 0.22 eV, or 15% of the largest."}, "cohesion": {"method": "The cell is parted at the weakest cut that was found for the clean boundary (others may be as weak) by 13 Å of vacuum, with a dipole correction, and relaxed. The change in the work of separation is the guest's energy on the faces less that in its lowest form at the boundary (Rice and Wang's measure), so a positive one strengthens it and a negative one embrittles it. This is ideal brittle parting, with no plasticity, and it matters only as far as the guest gathers there. r²SCAN relaxed 3 of the potential's forms on the faces.", "lab_check": "This sort passed its lab check, of the sign of a guest's effect on cohesion in metals. Most of those measurements are loose, and the size of the change is unchecked.", "with_the_guest_in_its_lowest_form_on_or_just_under_either_face": {"form": "in place of Cu, 0.5 Å beneath the outermost plane of a face, though open to the vacuum", "r²SCAN": {"site_without_the_guest": {"neighbours": "9 Cu at a mean 2.52 Å"}, "guest_off_that_site_A": 0.47, "guest_to_neighbours_A": {"Cu": [2.65, 2.66, 2.68, 2.69, 2.74, 2.78, 2.81, 2.81, 2.96]}, "largest_move_of_the_host_A": 0.4, "guest_Bader_charge_e": 1.58, "change_in_work_function_eV": -0.13, "segregation_energy_eV": -0.71}, "change_in_work_of_separation_eV_per_guest": {"r²SCAN": 0.73, "PBEsol": 0.73, "RPBE": 0.81}, "at_this_coverage": {"r²SCAN": {"J_m2": 0.14, "percent_of_the_clean_work": 5.1}}, "agreement": "The methods agree on the sign. In r²SCAN, PBEsol and RPBE it raises the work of separation of the boundary. They span 0.08 eV, or 10% of the largest."}, "with_the_guest_left_where_that_cut_finds_it": {"form": "in place of Cu, in the outermost plane of a face", "r²SCAN": {"site_without_the_guest": {"neighbours": "8 Cu at a mean 2.49 Å"}, "guest_off_that_site_A": 0.49, "guest_to_neighbours_A": {"Cu": [2.63, 2.63, 2.72, 2.72, 2.76, 2.77, 2.77, 2.85]}, "largest_move_of_the_host_A": 0.16, "guest_Bader_charge_e": 1.54, "change_in_work_function_eV": -0.34, "segregation_energy_eV": -0.63}, "change_in_work_of_separation_eV_per_guest": {"r²SCAN": 0.8, "PBEsol": 0.79, "RPBE": 0.92}, "at_this_coverage": {"r²SCAN": {"J_m2": 0.16, "percent_of_the_clean_work": 5.6}}, "agreement": "The methods agree on the sign. In r²SCAN, PBEsol and RPBE it raises the work of this parting, which isn't the easiest. They span 0.13 eV, or 14% of the largest."}}, "structure": {"about": "The lowest form at the boundary, relaxed in r²SCAN, in Å, from the guest outwards. The boundary is normal to z.", "cell": [[7.151, 5.654, 0.0], [-7.151, 5.654, 0.0], [0.0, 0.0, 23.268]], "atoms": "Sc 0.00 0.00 0.00; Cu -1.84 -1.99 0.00; Cu 1.84 -2.00 0.00; Cu 1.89 1.58 -1.17; Cu 1.89 1.58 1.17; Cu -1.90 1.57 -1.17; Cu -1.89 1.58 1.17; Cu 1.79 -0.70 2.11; Cu 1.80 -0.70 -2.11; Cu -1.80 -0.70 2.11; Cu -1.80 -0.70 -2.11; Cu 0.00 0.98 -2.71; Cu 0.00 0.99 2.71; Cu 0.00 -2.45 1.55; Cu 0.00 -2.45 -1.56; Cu 3.50 -0.07 0.00; Cu -3.51 -0.07 0.00; Cu 0.00 3.22 -1.52; Cu 0.00 3.22 1.52; Cu 0.00 -1.28 3.82; Cu 0.00 -1.28 -3.82; Cu 1.84 3.78 0.00; Cu -1.85 3.78 0.00; Cu 3.55 -2.38 1.63; Cu 3.55 -2.39 -1.64; Cu -3.55 -2.38 1.63; Cu -3.56 -2.38 -1.63; Cu 3.59 0.94 2.76; Cu 3.59 0.94 -2.76; Cu -3.60 0.94 2.76; Cu -3.60 0.94 -2.76; Cu 1.78 2.69 -3.32; Cu 1.78 2.69 3.32; Cu -1.79 2.69 -3.32; Cu -1.79 2.69 3.32; Cu -1.81 -4.18 -1.16; Cu 1.80 -4.18 -1.16; Cu -1.81 -4.18 1.16; Cu 1.80 -4.18 1.15; Cu 1.78 0.40 4.41; Cu 1.78 0.40 -4.41; Cu -1.79 0.40 4.41; Cu -1.79 0.40 -4.41; Cu 1.77 -2.97 3.30; Cu 1.77 -2.97 -3.30; Cu -1.78 -2.97 3.30; Cu -1.78 -2.97 -3.30; Cu 3.58 -1.29 3.87; Cu 0.00 2.10 5.00; Cu 0.00 2.10 -5.00; Cu 3.58 -1.29 -3.87; Cu -3.58 -1.29 3.87; Cu -3.58 -1.29 -3.87; Cu 0.00 -4.73 2.72; Cu 0.00 -4.72 -2.72; Cu 0.00 5.57 0.00; Cu 0.00 4.35 3.84; Cu 0.00 4.35 -3.84; Cu 5.37 -0.73 -2.13; Cu 5.37 -0.73 2.13; Cu -5.38 -0.73 2.13; Cu -5.38 -0.73 -2.13; Cu 0.00 -0.17 6.10; Cu -0.01 -0.17 -6.10; Cu 1.78 -1.85 5.55; Cu 1.78 -1.85 -5.55; Cu -1.78 -1.85 5.55; Cu -1.79 -1.85 -5.55; Cu 0.00 -3.55 4.98; Cu -0.01 -3.55 -4.98; Cu 3.58 2.10 4.99; Cu 3.58 2.10 -4.99; Cu -3.58 2.10 4.99; Cu -3.59 2.10 -4.99; Cu 5.37 0.40 4.42; Cu 5.37 0.40 -4.42; Cu 1.78 3.80 -5.57; Cu 1.78 3.80 5.57; Cu -1.79 3.80 -5.57; Cu -5.38 0.40 4.42; Cu -1.79 3.80 5.57; Cu -5.38 0.40 -4.42; Cu 1.78 1.53 6.67; Cu 3.57 -0.17 6.11; Cu 1.78 1.53 -6.67; Cu -1.79 1.53 6.67; Cu -1.80 1.53 -6.67; Cu 3.57 -0.17 -6.11; Cu -3.58 -0.17 6.11; Cu -3.58 -0.17 -6.11; Cu -0.01 -2.42 7.25; Cu -0.01 -2.42 -7.25; Cu -0.01 3.23 7.27; Cu -0.01 3.23 -7.27; Cu 1.78 -4.12 -6.67; Cu 1.78 -4.12 6.67; Cu -1.79 -4.12 6.67; Cu -1.79 -4.12 -6.67; Cu 1.78 -0.73 7.81; Cu 1.78 -0.73 -7.81; Cu -1.79 -0.73 7.81; Cu -1.79 -0.73 -7.81; Cu 0.00 5.49 6.11; Cu -0.01 5.49 -6.11; Cu -0.01 0.95 8.35; Cu -0.01 0.95 -8.35; Cu 3.57 -2.42 -7.25; Cu 3.57 -2.42 7.25; Cu -3.58 -2.42 7.25; Cu -3.58 -2.42 -7.25; Cu 3.57 0.95 8.35; Cu 3.57 0.95 -8.35; Cu -3.58 0.95 8.35; Cu -3.58 0.95 -8.35; Cu 1.78 2.69 8.93; Cu 1.78 2.69 -8.94; Cu -1.80 2.69 -8.93; Cu -1.80 2.69 8.93; Cu 5.36 -0.73 -7.82; Cu 5.36 -0.73 7.82; Cu -5.37 -0.73 7.82; Cu -5.37 -0.73 -7.82; Cu 1.78 -2.96 -8.93; Cu 1.78 -2.96 8.94; Cu -1.79 -2.96 -8.93; Cu -1.79 -2.96 8.94; Cu -0.01 -4.71 8.35; Cu -0.01 -4.71 -8.35; Cu -0.01 -1.30 9.54; Cu -0.01 -1.30 -9.54; Cu 1.78 0.40 10.07; Cu 1.78 0.40 -10.07; Cu -1.79 0.40 10.07; Cu -1.79 0.40 -10.07; Cu 3.57 -1.30 9.54; Cu 3.57 -1.30 -9.54; Cu -3.58 -1.30 9.54; Cu -3.58 -1.30 -9.54; Cu -0.01 4.35 9.54; Cu -0.01 4.35 -9.54; Cu -0.01 2.12 10.49; Cu -0.01 2.12 -10.49; Cu -0.01 -3.53 10.49; Cu -0.01 -3.53 -10.49; Cu 3.57 2.12 10.49; Cu 3.57 2.12 -10.49; Cu -3.58 2.12 10.49; Cu -3.58 2.12 -10.49; Cu 5.36 0.40 10.07; Cu 5.36 0.40 -10.07; Cu -5.37 0.40 10.07; Cu -5.37 0.40 -10.07; Cu -0.01 -0.11 -11.63; Cu 1.78 -1.95 -11.63; Cu -1.79 -1.95 -11.63; Cu 3.57 -0.11 -11.63; Cu -3.58 -0.11 -11.63; Cu 1.78 3.71 -11.63; Cu -1.79 3.71 -11.63; Cu -0.01 5.54 -11.63"}, "run_times": ["relaxations with the learned potential PET-MAD, which propose the guest's sites, 3 runs (108 to 160 atoms): 133 to 386 s each on 16 vCPUs (AMD EPYC).", "r²SCAN relaxation, 14 runs (108 to 161 atoms): 95 to 1,155 s each on 8 vCPUs (AMD EPYC).", "r²SCAN single point, with a search for lower electronic states, in the DFT code, 2 runs (108 atoms): 354 to 567 s each on 16 vCPUs (AMD EPYC, Intel Xeon).", "PBEsol stresses of the perfect crystal, for its lattice, in the DFT code (1 atoms): 4 s on 16 vCPUs (AMD EPYC).", "PBEsol single point, with a search for lower electronic states, in the DFT code, 2 runs (108 atoms): 319 to 653 s each on 8 vCPUs (AMD EPYC).", "RPBE stresses of the perfect crystal, for its lattice, in the DFT code (1 atoms): 5 s on 16 vCPUs (AMD EPYC).", "RPBE single point, with a search for lower electronic states, in the DFT code, 2 runs (108 atoms): 466 to 595 s each on 8 vCPUs (AMD EPYC, Intel Xeon).", "r²SCAN single point, with a search for lower electronic states, in the DFT code, 10 runs (160 to 161 atoms): 53 to 91 s each on one H200.", "PBEsol single point, with a search for lower electronic states, in the DFT code, 3 runs (160 atoms): 31 to 37 s each on one H200.", "PBEsol single point, with a search for lower electronic states, in the DFT code (160 atoms): 26 s on one H100.", "RPBE single point, with a search for lower electronic states, in the DFT code, 4 runs (160 atoms): 26 to 36 s each on one H200.", "r²SCAN relaxation (160 atoms): 147 s on 16 vCPUs (AMD EPYC).", "r²SCAN relaxation, 4 runs (160 atoms): 13 to 16 s each on one H200.", "PBEsol single point, with a search for lower electronic states, in the DFT code (160 atoms): 970 s on 16 vCPUs (AMD EPYC).", "RPBE single point, with a search for lower electronic states, in the DFT code (160 atoms): 917 s on 16 vCPUs (AMD EPYC)."]}